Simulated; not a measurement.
{"series": "Ordered monolayers: R = benzyl; bare Mo(110); 4.09 molecules per nm²", "what_changes": "the head", "about": "These values are gathered from the members' own records, and the series may have further members that aren't given here. A pair of members is compared in the methods that have both. The methods disagree on it if two put it in opposite orders, each by more than any stated margin, and it's otherwise too close to tell if one is within that margin. Signs are counted likewise. A percentage is null where the mean size is within the margin. Agreement between methods doesn't show that they're right.", "quantities": [{"quantity": "the energy of the equation, per molecule, in eV", "methods_and_checks": ["Plane-wave PAW DFT in VASP 6.6.1, at 0 K with no vibrations. rev-vdW-DF2 relaxed the structures, and r²SCAN+rVV10, optB88-vdW and BEEF-vdW are single points on those. These calculations missed our marks against measured monolayers, as their changes of work function are off by 69 to 87%, mostly too negative, and their energies are unchecked. A second, harder search of 55 random layers found a packing over 0.1 eV lower for 3 of them, by up to 0.3 eV (16%). It moved their changes of work function, which depend strongly on the packing, by about 0.14 eV (12%) on average, and by up to 1.6 eV."], "members": [{"member": "R–COOH → RCOO* + ½ H₂", "note": "A carboxylate has bent over, and binds through its carbon too, with two single C–O bonds. Its dipole is unlike the upright form's.", "rev-vdW-DF2": -2.7, "r²SCAN+rVV10": -2.85, "optB88-vdW": -2.87, "BEEF-vdW": -2.09}, {"member": "R–PO(OH)₂ → RPO₃H* + ½ H₂", "rev-vdW-DF2": -3.19, "r²SCAN+rVV10": -3.42, "optB88-vdW": -3.46, "BEEF-vdW": -2.53}, {"member": "R–SH → RS* + ½ H₂", "note": "This layer is overcrowded: in rev-vdW-DF2 that of 3.58 per nm², at -3.33 eV a molecule, is lower even per area.", "rev-vdW-DF2": -2.9, "r²SCAN+rVV10": -3.12, "optB88-vdW": -2.98, "BEEF-vdW": -2.45}], "agreement": {"margin": 0.1, "all methods": {"on_each_member's_sign": {"agree": 3, "disagree": 0}, "on_each_pair's_order": {"agree": 2, "disagree": 0, "too_close_to_tell": 1}}, "r²SCAN+rVV10 against rev-vdW-DF2": {"on_each_member's_sign": {"agree": 3, "disagree": 0}, "on_each_pair's_order": {"agree": 3, "disagree": 0}, "mean_difference": -0.2, "mean_absolute_difference_as_percent_of_the_mean_size": 6.8, "mean_absolute_difference_in_changes_between_members_as_percent_of_their_mean_size": 16.3}, "optB88-vdW against rev-vdW-DF2": {"on_each_member's_sign": {"agree": 3, "disagree": 0}, "on_each_pair's_order": {"agree": 3, "disagree": 0}, "mean_difference": -0.173, "mean_absolute_difference_as_percent_of_the_mean_size": 5.9, "mean_absolute_difference_in_changes_between_members_as_percent_of_their_mean_size": 38.8}, "BEEF-vdW against rev-vdW-DF2": {"on_each_member's_sign": {"agree": 3, "disagree": 0}, "on_each_pair's_order": {"agree": 2, "disagree": 0, "too_close_to_tell": 1}, "mean_difference": 0.573, "mean_absolute_difference_as_percent_of_the_mean_size": 19.6, "mean_absolute_difference_in_changes_between_members_as_percent_of_their_mean_size": 42.9}}}, {"quantity": "the change of work function, in eV", "methods_and_checks": ["Plane-wave PAW DFT in VASP 6.6.1, at 0 K with no vibrations. rev-vdW-DF2 relaxed the structures, and r²SCAN+rVV10, optB88-vdW and BEEF-vdW are single points on those. These calculations missed our marks against measured monolayers, as their changes of work function are off by 69 to 87%, mostly too negative, and their energies are unchecked. A second, harder search of 55 random layers found a packing over 0.1 eV lower for 3 of them, by up to 0.3 eV (16%). It moved their changes of work function, which depend strongly on the packing, by about 0.14 eV (12%) on average, and by up to 1.6 eV."], "members": [{"member": "R–COOH → RCOO* + ½ H₂", "note": "A carboxylate has bent over, and binds through its carbon too, with two single C–O bonds. Its dipole is unlike the upright form's.", "rev-vdW-DF2": -0.71, "r²SCAN+rVV10": -0.73, "optB88-vdW": -0.65, "BEEF-vdW": -0.53}, {"member": "R–PO(OH)₂ → RPO₃H* + ½ H₂", "rev-vdW-DF2": -1.8, "r²SCAN+rVV10": -1.87, "optB88-vdW": -1.77, "BEEF-vdW": -1.66}, {"member": "R–SH → RS* + ½ H₂", "note": "This layer is overcrowded: in rev-vdW-DF2 that of 3.58 per nm², at -3.33 eV a molecule, is lower even per area.", "rev-vdW-DF2": -1.47, "r²SCAN+rVV10": -1.52, "optB88-vdW": -1.43, "BEEF-vdW": -1.32}], "agreement": {"margin": 0.3, "all methods": {"on_each_member's_sign": {"agree": 3, "disagree": 0}, "on_each_pair's_order": {"agree": 3, "disagree": 0}}, "r²SCAN+rVV10 against rev-vdW-DF2": {"on_each_member's_sign": {"agree": 3, "disagree": 0}, "on_each_pair's_order": {"agree": 3, "disagree": 0}, "mean_difference": -0.0467, "mean_absolute_difference_as_percent_of_the_mean_size": 3.5, "mean_absolute_difference_in_changes_between_members_as_percent_of_their_mean_size": 4.6}, "optB88-vdW against rev-vdW-DF2": {"on_each_member's_sign": {"agree": 3, "disagree": 0}, "on_each_pair's_order": {"agree": 3, "disagree": 0}, "mean_difference": 0.0433, "mean_absolute_difference_as_percent_of_the_mean_size": 3.3, "mean_absolute_difference_in_changes_between_members_as_percent_of_their_mean_size": 2.8}, "BEEF-vdW against rev-vdW-DF2": {"on_each_member's_sign": {"agree": 3, "disagree": 0}, "on_each_pair's_order": {"agree": 3, "disagree": 0}, "mean_difference": 0.157, "mean_absolute_difference_as_percent_of_the_mean_size": 11.8, "mean_absolute_difference_in_changes_between_members_as_percent_of_their_mean_size": 3.7}}}]}